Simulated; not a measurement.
{"series": "added HX (4.7 per nm², or 2/3 for each (1×1) cell of the unreconstructed face), on hydroxylated anatase TiO₂(001), with 4.7 terminal OH per nm²", "what_changes": "the halogen X", "about": "These values are gathered from the members' own records, and the series may have further members that aren't given here. A pair of members is compared in the methods that have both. The methods disagree on it if two put it in opposite orders, each by more than any stated margin, and it's otherwise too close to tell if one is within that margin. Signs are counted likewise. A percentage is null where the mean size is within the margin. Agreement between methods doesn't show that they're right.", "quantities": [{"quantity": "the mean energy of HX(g) → HX(surface, split or whole), in eV", "methods_and_checks": ["r²SCAN+rVV10, on the lowest structures that a search on learned potentials and DFT's relaxations found. A mean or a change counts from the starting surface. RPBE, rev-vdW-DF2 and HSE06 are single points on the r²SCAN+rVV10 structures and lattice, and of those only rev-vdW-DF2 has dispersion. The cell keeps the untreated lattice, so a modified layer can be strained. Energies have no zero-point, thermal or spin–orbit terms, and none is a barrier. These values haven't been checked against measurements."], "members": [{"member": "F", "note": "Back bonds broken in the cell: 2. Added atoms that lie beneath a neighbour, other than H on N, O or a halogen: 0. Still whole: 0 of the 6 HF. Formed, and still on the surface: 5 H₂O (3 bonded to an atom of the surface).", "r²SCAN+rVV10": -1.32, "RPBE": -0.74, "rev-vdW-DF2": -1.14, "HSE06": -1.04}, {"member": "Cl", "note": "The added atoms lie on the surface, and break none of its back bonds. Still whole: 0 of the 6 HCl. Formed, and still on the surface: 3 H₂O (3 bonded to an atom of the surface).", "r²SCAN+rVV10": -1.09, "RPBE": -0.25, "rev-vdW-DF2": -0.88, "HSE06": -0.72}], "agreement": {"margin": 0.03, "all methods": {"on_each_member's_sign": {"agree": 2, "disagree": 0}, "on_each_pair's_order": {"agree": 1, "disagree": 0}}, "RPBE against r²SCAN+rVV10": {"on_each_member's_sign": {"agree": 2, "disagree": 0}, "on_each_pair's_order": {"agree": 1, "disagree": 0}, "mean_difference": 0.71, "mean_absolute_difference_as_percent_of_the_mean_size": 58.9, "mean_absolute_difference_in_changes_between_members_as_percent_of_their_mean_size": 113.0}, "rev-vdW-DF2 against r²SCAN+rVV10": {"on_each_member's_sign": {"agree": 2, "disagree": 0}, "on_each_pair's_order": {"agree": 1, "disagree": 0}, "mean_difference": 0.195, "mean_absolute_difference_as_percent_of_the_mean_size": 16.2, "mean_absolute_difference_in_changes_between_members_as_percent_of_their_mean_size": 13.0}, "HSE06 against r²SCAN+rVV10": {"on_each_member's_sign": {"agree": 2, "disagree": 0}, "on_each_pair's_order": {"agree": 1, "disagree": 0}, "mean_difference": 0.325, "mean_absolute_difference_as_percent_of_the_mean_size": 27.0, "mean_absolute_difference_in_changes_between_members_as_percent_of_their_mean_size": 39.1}}}, {"quantity": "the rise of the vacuum level over the slab's inside, in eV", "methods_and_checks": [{"for": ["F"], "about": "r²SCAN+rVV10, on the lowest structures that a search on learned potentials and DFT's relaxations found. A mean or a change counts from the starting surface. RPBE, rev-vdW-DF2 and HSE06 are single points on the r²SCAN+rVV10 structures and lattice, and of those only rev-vdW-DF2 has dispersion. The cell keeps the untreated lattice, so a modified layer can be strained. Energies have no zero-point, thermal or spin–orbit terms, and none is a barrier. These values haven't been checked against measurements. A rebuilt layer's shift of levels depends on the structure that its search ended in, which all the methods share. In 76 such layers a second search moved it by a mean 22% (0.24 eV) in r²SCAN+rVV10, and by up to 2 eV, with a change of sign. It moved 78 plain overlayers' shifts by a mean 4%, and seven of those by 0.05 to 0.5 eV."}, {"for": ["Cl"], "about": "r²SCAN+rVV10, on the lowest structures that a search on learned potentials and DFT's relaxations found. A mean or a change counts from the starting surface. RPBE, rev-vdW-DF2 and HSE06 are single points on the r²SCAN+rVV10 structures and lattice, and of those only rev-vdW-DF2 has dispersion. The cell keeps the untreated lattice, so a modified layer can be strained. Energies have no zero-point, thermal or spin–orbit terms, and none is a barrier. These values haven't been checked against measurements."}], "members": [{"member": "F", "r²SCAN+rVV10": -0.79, "RPBE": -0.74, "rev-vdW-DF2": -0.75, "HSE06": -0.82}, {"member": "Cl", "r²SCAN+rVV10": 0.59, "RPBE": 0.66, "rev-vdW-DF2": 0.57, "HSE06": 0.54}], "agreement": {"margin": 0.03, "all methods": {"on_each_member's_sign": {"agree": 2, "disagree": 0}, "on_each_pair's_order": {"agree": 1, "disagree": 0}}, "RPBE against r²SCAN+rVV10": {"on_each_member's_sign": {"agree": 2, "disagree": 0}, "on_each_pair's_order": {"agree": 1, "disagree": 0}, "mean_difference": 0.06, "mean_absolute_difference_as_percent_of_the_mean_size": 8.7, "mean_absolute_difference_in_changes_between_members_as_percent_of_their_mean_size": 1.4}, "rev-vdW-DF2 against r²SCAN+rVV10": {"on_each_member's_sign": {"agree": 2, "disagree": 0}, "on_each_pair's_order": {"agree": 1, "disagree": 0}, "mean_difference": 0.01, "mean_absolute_difference_as_percent_of_the_mean_size": 4.3, "mean_absolute_difference_in_changes_between_members_as_percent_of_their_mean_size": 4.3}, "HSE06 against r²SCAN+rVV10": {"on_each_member's_sign": {"agree": 2, "disagree": 0}, "on_each_pair's_order": {"agree": 1, "disagree": 0}, "mean_difference": -0.04, "mean_absolute_difference_as_percent_of_the_mean_size": 5.8, "mean_absolute_difference_in_changes_between_members_as_percent_of_their_mean_size": 1.4}}}, {"quantity": "the energy to take off TiX₄(g), in eV", "methods_and_checks": ["r²SCAN+rVV10. Each value is one local removal from the lowest structure that a search found, with ligands from within 5 Å. What stays behind was only relaxed, so a value is an upper bound, and can jump by several eV between members with the atom that was within reach and how well its hole heals. All the methods share those structures, so their agreement doesn't make such a jump a trend in etching. None has been checked against a measurement. RPBE, rev-vdW-DF2 and HSE06 are single points on the r²SCAN+rVV10 structures and lattice, and of those only rev-vdW-DF2 has dispersion. The cell keeps the untreated lattice, so a modified layer can be strained. Energies have no zero-point, thermal or spin–orbit terms, and none is a barrier."], "members": [{"member": "F", "note": "Bonds cut: 3 Ti–O and 3 Ti–F. It had 3 of its 4 ligands, and took 1 from other atoms. With the rest in its lowest known form it would be 4.02 eV in r²SCAN+rVV10.", "r²SCAN+rVV10": 4.2, "RPBE": 1.8, "rev-vdW-DF2": 3.43, "HSE06": 3.29}, {"member": "Cl", "note": "Bonds cut: 6 Ti–O and 4 Ti–Cl. It had none of its 4 ligands, and took 4 from other atoms.", "r²SCAN+rVV10": 4.53, "RPBE": 1.39, "rev-vdW-DF2": 3.73, "HSE06": 3.32}], "agreement": {"margin": 0.03, "all methods": {"on_each_member's_sign": {"agree": 2, "disagree": 0}, "on_each_pair's_order": {"agree": 0, "disagree": 1}}, "RPBE against r²SCAN+rVV10": {"on_each_member's_sign": {"agree": 2, "disagree": 0}, "on_each_pair's_order": {"agree": 0, "disagree": 1}, "mean_difference": -2.77, "mean_absolute_difference_as_percent_of_the_mean_size": 63.5, "mean_absolute_difference_in_changes_between_members_as_percent_of_their_mean_size": 224.2}, "rev-vdW-DF2 against r²SCAN+rVV10": {"on_each_member's_sign": {"agree": 2, "disagree": 0}, "on_each_pair's_order": {"agree": 1, "disagree": 0}, "mean_difference": -0.785, "mean_absolute_difference_as_percent_of_the_mean_size": 18.0, "mean_absolute_difference_in_changes_between_members_as_percent_of_their_mean_size": 9.1}, "HSE06 against r²SCAN+rVV10": {"on_each_member's_sign": {"agree": 2, "disagree": 0}, "on_each_pair's_order": {"agree": 0, "disagree": 0, "too_close_to_tell": 1}, "mean_difference": -1.06, "mean_absolute_difference_as_percent_of_the_mean_size": 24.3, "mean_absolute_difference_in_changes_between_members_as_percent_of_their_mean_size": 90.9}}}, {"quantity": "the energy to take off H₂O(g), in eV", "methods_and_checks": ["r²SCAN+rVV10. Each value is one local removal from the lowest structure that a search found, with ligands from within 5 Å. What stays behind was only relaxed, so a value is an upper bound, and can jump by several eV between members with the atom that was within reach and how well its hole heals. All the methods share those structures, so their agreement doesn't make such a jump a trend in etching. None has been checked against a measurement. RPBE, rev-vdW-DF2 and HSE06 are single points on the r²SCAN+rVV10 structures and lattice, and of those only rev-vdW-DF2 has dispersion. The cell keeps the untreated lattice, so a modified layer can be strained. Energies have no zero-point, thermal or spin–orbit terms, and none is a barrier."], "members": [{"member": "F", "note": "Bonds cut: none. It had 2 of its 2 ligands already.", "r²SCAN+rVV10": 0.89, "RPBE": 0.54, "rev-vdW-DF2": 0.84, "HSE06": 0.73}, {"member": "Cl", "note": "Bonds cut: 1 Ti–O. It had 2 of its 2 ligands already.", "r²SCAN+rVV10": 1.38, "RPBE": 0.62, "rev-vdW-DF2": 1.2, "HSE06": 1.09}], "agreement": {"margin": 0.03, "all methods": {"on_each_member's_sign": {"agree": 2, "disagree": 0}, "on_each_pair's_order": {"agree": 1, "disagree": 0}}, "RPBE against r²SCAN+rVV10": {"on_each_member's_sign": {"agree": 2, "disagree": 0}, "on_each_pair's_order": {"agree": 1, "disagree": 0}, "mean_difference": -0.555, "mean_absolute_difference_as_percent_of_the_mean_size": 48.9, "mean_absolute_difference_in_changes_between_members_as_percent_of_their_mean_size": 83.7}, "rev-vdW-DF2 against r²SCAN+rVV10": {"on_each_member's_sign": {"agree": 2, "disagree": 0}, "on_each_pair's_order": {"agree": 1, "disagree": 0}, "mean_difference": -0.115, "mean_absolute_difference_as_percent_of_the_mean_size": 10.1, "mean_absolute_difference_in_changes_between_members_as_percent_of_their_mean_size": 26.5}, "HSE06 against r²SCAN+rVV10": {"on_each_member's_sign": {"agree": 2, "disagree": 0}, "on_each_pair's_order": {"agree": 1, "disagree": 0}, "mean_difference": -0.225, "mean_absolute_difference_as_percent_of_the_mean_size": 19.8, "mean_absolute_difference_in_changes_between_members_as_percent_of_their_mean_size": 26.5}}}]}